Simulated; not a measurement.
{"property": "energy of a planar fault", "host": "CdS", "host_structure": "zinc-blende", "fault": "antiphase boundary on (1 1 2)", "series": ["The antiphase boundary on (1 1 2) in zinc-blende crystals", "Planar faults in zinc-blende CdS"], "definition": "The energy is the excess over the perfect crystal, for each unit of the fault's area. The two elements change places across the boundary, so that as built like atoms bond, as many of each. The cell's two boundaries aren't equivalent, and the energy is their mean.", "method": "r²SCAN, with plane waves and PAW, in a periodic cell with no vacuum. The learned potential PET-MAD relaxed 4 shaken starts. None of those settled as this fault. r²SCAN relaxed the ideal structure, with the atoms and the cell's third vector free. No atom was added or removed.", "known_errors": "Boundaries of this sort haven't been checked against measurements. Cells half as long again moved 14 faults' energies by 1.2 mJ/m² (0.5%) on average, and at most by 9 (2.5%). A search with about three times the starts changed none of 19 boundaries drawn at random.", "fault_energy_mJ_per_m2": null, "no_result": "It isn't stable in r²SCAN in this cell: it slid to another structure, or to the perfect crystal.", "starts_on_the_coarser_mesh_r2SCAN": [{"start": "the ideal structure", "atoms": 100, "energy_mJ_per_m2": 1849, "sideways_move_from_the_ideal_ang": 1.31, "ended": "as another structure"}], "perfect_crystal_r2SCAN": {"space_group": "F-43m (216)", "unstrained_cell_to_which_the_indices_refer": {"a_ang": 5.878, "b_ang": 5.878, "c_ang": 5.878, "alpha": 90.0, "beta": 90.0, "gamma": 90.0}, "bulk_modulus_at_fixed_shape_and_sites_GPa": 61, "unstrained_gap_eV": 1.55, "atoms": [{"element": "Cd", "neighbours_ang": "4 S at 2.545", "bader_charge_e": 0.94}, {"element": "S", "neighbours_ang": "4 Cd at 2.545", "bader_charge_e": -0.94}]}, "run_times": ["r²SCAN relaxation of the perfect crystal, in the DFT code (2 atoms): 7 s on 8 vCPUs (AMD EPYC).", "a search of a boundary's structures on the learned potential PET-MAD (100 atoms): 97 s on 16 vCPUs (AMD EPYC).", "r²SCAN relaxation of a fault, with single points of it and of the perfect crystal, in the DFT code (100 atoms): 2,605 s on 16 vCPUs (Intel Xeon)."]}